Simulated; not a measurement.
{"property": "segregation of a dopant, solute or vacancy to a planar fault", "host": "SiC", "host_structure": "zinc-blende", "fault": "antiphase boundary on (1 1 0)", "guest": "N on a site of C, at a charge of +1", "series": ["Guests on sites of C at the antiphase boundary on (1 1 0) in zinc-blende SiC"], "definition": "A segregation energy is that of the cell with the guest at a site, less that with it at the reference, 8.5 Å from the fault's middle. A negative one means that the fault binds the guest. The two elements change places across the boundary, so that as built like atoms bond, as many of each. As the clean fault relaxed, its two sides moved 0.4 Å sideways from the ideal structure's. The cell has a uniform background of opposite charge, and no free carriers. The record is for this charge alone, which needn't be the stable one.", "method": "r²SCAN, with plane waves and PAW, in a fixed periodic cell of 352 sites, in which the faults lie 17 Å apart and the guest 10.7 Å from its images. The learned potential PET-MAD, which knows no charge, relaxed 24 starts, with the guest or its neighbours pushed off each site. r²SCAN relaxed every atom, from each ideal site, shaken and without symmetry. The plane waves faded out smoothly about a cutoff of 510 eV, with Gaussian smearing of 0.01 eV, and energies are taken to zero width. The k-mesh was 2×2×1, shifted off Γ. The DFT code's search for lower electronic states ran on each final structure, and included magnetic ones. HSE06 and PBEsol repeated the main sites as single points on r²SCAN's structures, at 480 and 480 eV. The structures were scaled by 1.000 for PBEsol, which brings the pure host to that functional's own volume. There is no spin–orbit coupling, and no vibration or temperature. Neighbours are listed out to 2.30 Å, or to 1.22 times the nearest one's distance if that is more.", "known_errors": "No segregation energy has been checked against a measurement. Wider or longer cells moved ten guests' energies by 0.003 eV (3%) on average, and at most by 0.019. A search with about three times the starts, and harder shakes, changed one of 32 cases drawn at random by over 0.01 eV: an interstitial H, by 0.08. None of those guests had a lone pair.", "doubts": ["Some of these results are doubtful; see the notes after them."], "segregation_energy_on_the_site_nearest_the_fault's_middle_eV": {"r2SCAN": 0.723, "HSE06": 0.736, "PBEsol": 0.708}, "agreement": "The methods agree on the sign. They span 0.028, or 4% of their mean size.", "lowest_site_near_the_fault": {"height_ang": -2.4, "segregation_energy_eV": {"r2SCAN": -0.057, "HSE06": -0.059, "PBEsol": -0.053}}, "sites": [{"height_ang": -0.74, "segregation_energy_eV": {"r2SCAN": 0.723, "HSE06": 0.736, "PBEsol": 0.708}, "r2SCAN": {"without_the_guest": {"neighbours_ang": "1 C at 1.638, 2 Si at 1.894, 1 Si at 1.925"}, "neighbours_ang": "1 C at 1.652, 2 Si at 1.891, 1 Si at 1.943", "move_off_the_site_ang": 0.05, "gap_on_a_mesh_that_misses_the_band_edges_eV": 0.91}}, {"height_ang": -2.4, "segregation_energy_eV": {"r2SCAN": -0.057, "HSE06": -0.059, "PBEsol": -0.053}, "r2SCAN": {"without_the_guest": {"neighbours_ang": "2 Si at 1.868, 2 Si at 1.884"}, "neighbours_ang": "2 Si at 1.877, 2 Si at 1.914", "move_off_the_site_ang": 0.01, "gap_on_a_mesh_that_misses_the_band_edges_eV": 1.01}}, {"height_ang": -3.88, "segregation_energy_eV": {"r2SCAN": 0.059}, "r2SCAN": {"without_the_guest": {"neighbours_ang": "2 Si at 1.886, 2 Si at 1.899"}, "neighbours_ang": "2 Si at 1.907, 2 Si at 1.927", "move_off_the_site_ang": 0.0, "gap_on_a_mesh_that_misses_the_band_edges_eV": 0.95}}, {"height_ang": -5.44, "segregation_energy_eV": {"r2SCAN": -0.014}, "r2SCAN": {"without_the_guest": {"neighbours_ang": "2 Si at 1.881, 2 Si at 1.886"}, "neighbours_ang": "2 Si at 1.905, 2 Si at 1.911", "move_off_the_site_ang": 0.0, "gap_on_a_mesh_that_misses_the_band_edges_eV": 1.0}}, {"height_ang": -6.97, "segregation_energy_eV": {"r2SCAN": 0.027}, "r2SCAN": {"without_the_guest": {"neighbours_ang": "4 Si at 1.889"}, "neighbours_ang": "2 Si at 1.910, 2 Si at 1.917", "move_off_the_site_ang": 0.0, "gap_on_a_mesh_that_misses_the_band_edges_eV": 1.02}}, {"height_ang": 8.52, "role": "the reference", "stands_at_eV": 0.0, "r2SCAN": {"without_the_guest": {"neighbours_ang": "4 Si at 1.885"}, "neighbours_ang": "4 Si at 1.909", "move_off_the_site_ang": 0.0, "gap_on_a_mesh_that_misses_the_band_edges_eV": 1.08}}], "clean_fault_r2SCAN": {"energy_mJ_per_m2": 2265, "expansion_along_the_normal_ang": 0.091, "volume_for_each_site_ang3": 10.39}, "perfect_crystal_r2SCAN": {"space_group": "F-43m (216)", "unstrained_cell_to_which_the_indices_refer": {"a_ang": 4.356, "b_ang": 4.356, "c_ang": 4.356, "alpha": 90.0, "beta": 90.0, "gamma": 90.0}, "bulk_modulus_at_fixed_shape_and_sites_GPa": 227, "unstrained_gap_eV": 1.72}, "structures_r2SCAN": {"about": "The atoms are those nearest the guest, in Å from it, with z along the fault's normal.", "cell_ang": [[6.161, -8.713, 0.0], [6.161, 8.713, 0.0], [0.0, 0.0, 34.066]], "at_a_height_of_-0.74_ang": ["N 0.000 0.000 0.000", "C 0.000 0.696 1.498", "Si 1.546 -1.087 -0.074", "Si -1.546 -1.087 -0.074", "Si 0.000 1.136 -1.576", "Si 1.559 1.805 1.657", "Si -1.559 1.805 1.657", "C 3.056 0.020 0.055", "C -3.056 0.020 0.055", "C 0.000 0.015 -3.073", "C 1.530 -2.144 -1.593", "C -1.530 -2.144 -1.593", "C 1.535 2.186 -1.591", "C -1.535 2.186 -1.591", "Si 0.000 -0.417 3.120", "Si 1.525 -2.563 1.683", "Si -1.525 -2.563 1.683"], "at_the_reference": ["N 0.000 0.000 0.000", "Si 0.000 -1.101 -1.557", "Si 0.000 -1.101 1.557", "Si -1.560 1.104 0.000", "Si 1.560 1.104 0.000", "C 0.000 0.004 -3.049", "C 0.000 0.005 3.049", "C 3.062 -0.004 0.000", "C -1.534 -2.165 -1.530", "C -1.534 -2.165 1.530", "C 1.534 -2.165 -1.530", "C 1.534 -2.165 1.530", "C -3.063 -0.003 0.000", "C -1.528 2.166 -1.536", "C -1.528 2.166 1.536", "C 1.528 2.167 -1.536", "C 1.528 2.167 1.536"]}, "notes_on_the_results": {"doubts": ["The two farthest sites differ by 0.027 eV, or 4% of the largest energy near the fault, so the reference is that uncertain."]}, "run_times": ["r²SCAN relaxation of the perfect crystal, in the DFT code (2 atoms): 8 s on 8 vCPUs (AMD EPYC).", "a search of a boundary's structures on the learned potential PET-MAD (44 atoms): 53 s on 16 vCPUs (Intel Xeon).", "r²SCAN relaxation of a fault, with single points of it and of the perfect crystal, in the DFT code (44 atoms): 201 s on 16 vCPUs (AMD EPYC).", "a search of a guest's sites and forms on the learned potential PET-MAD (352 atoms): 112 s on 16 vCPUs (Intel Xeon).", "r²SCAN runs of the wide cell without a guest, in the DFT code, 2 runs (352 atoms): 35 to 88 s each on 16 vCPUs (AMD EPYC, Intel Xeon).", "r²SCAN relaxation and single point of a guest at one site, in the DFT code, 6 runs (352 atoms): 371 to 1,195 s each on 16 vCPUs (AMD EPYC, Intel Xeon).", "HSE06 single points on r²SCAN's structures, in the DFT code (352 atoms): 3,334 s on 32 vCPUs (AMD EPYC 9755).", "PBEsol search for the perfect crystal's volume, in the DFT code (2 atoms): 3 s on 8 vCPUs (AMD EPYC).", "PBEsol single points on r²SCAN's structures, in the DFT code, 3 runs (352 atoms): 270 to 446 s each on 16 vCPUs (AMD EPYC, Intel Xeon)."]}